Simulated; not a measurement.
{"material": "amorphous Si₈₉Al₁₁ oxide", "family": "silicate, aluminate and oxynitride glasses", "design": {"Al": 11, "Mg": 0, "Sr": 0, "La": 0, "Y": 0, "Sc": 0, "Ta": 0, "Ti": 0, "nitrogen": 0}, "nominal_atomic_percent": {"Si": 30.22, "Al": 3.73, "O": 66.04}, "method": "One small cell of this glass, which a learned potential quenched from the melt. r²SCAN in the DFT code relaxed the atoms without spin, in a cell whose volume the potential had set, and HSE06 was run on the result. A gap lies between a cell's highest filled and lowest empty levels at Γ, so tail and defect states count. The formation energy is from the elements' crystals and O₂ and N₂ molecules, with no correction. The quench is many orders of magnitude faster than any real melt's, and the glass has no hydrogen or pores, so a deposited film may be denser or lighter. This composition may crystallise or unmix when it is really melted.", "check_against_measurements": "None of these values has been checked against measurements.", "atoms_in_the_cell": {"Al": 4, "O": 54, "Si": 24}, "shows_crystalline_order": false, "formation_energy_ev_per_atom": -2.908, "r2scan_gap_ev": 5.08, "hse06_gap_ev": 6.188, "relaxation": {"converged": true, "steps": 4, "energy_change_ev": -0.06, "largest_force_left_ev_per_angstrom": 0.053}, "structure_from_the_learned_potential": {"cubic_cell_side_angstrom": 10.692, "positions_angstrom": {"Al": [[8.76, 6.369, 1.46], [5.639, 5.012, 1.825], [5.14, 2.727, 4.315], [5.499, 9.552, 9.514]], "O": [[5.202, 9.365, 2.518], [6.787, 2.564, 0.45], [9.146, 8.6, 5.188], [2.947, 8.416, 1.869], [2.02, 4.967, 10.616], [0.166, 1.31, 5.925], [0.184, 1.439, 9.689], [5.978, 6.478, 8.441], [8.936, 5.01, 4.097], [8.538, 0.328, 5.916], [7.445, 5.004, 1.196], [6.43, 3.854, 3.441], [4.103, 1.823, 7.554], [1.767, 10.453, 0.461], [9.163, 10.301, 3.226], [5.645, 0.512, 9.83], [10.23, 5.598, 2.024], [5.188, 1.029, 3.856], [4.345, 4.122, 1.032], [4.566, 9.359, 5.097], [7.198, 8.735, 9.18], [3.523, 3.388, 4.142], [2.006, 3.291, 1.998], [3.218, 6.436, 8.889], [0.29, 8.885, 1.859], [0.326, 7.856, 6.77], [4.224, 7.198, 6.683], [6.526, 8.373, 6.73], [6.252, 2.798, 8.575], [8.634, 6.911, 7.737], [0.466, 6.298, 8.814], [5.766, 2.968, 5.915], [9.866, 8.734, 9.002], [1.628, 7.749, 10.522], [1.67, 1.519, 3.959], [6.912, 9.782, 4.369], [2.587, 2.333, 10.455], [0.858, 4.226, 4.05], [4.456, 4.519, 7.593], [2.416, 0.296, 8.789], [2.575, 0.212, 6.175], [5.149, 6.697, 1.944], [4.511, 9.744, 7.746], [0.863, 9.596, 4.799], [8.629, 3.004, 2.341], [9.134, 3.344, 10.321], [8.609, 7.795, 2.464], [8.159, 1.105, 9.461], [8.772, 9.658, 0.614], [4.842, 8.56, 0.028], [8.579, 2.688, 5.018], [9.351, 2.41, 7.642], [8.638, 7.079, 10.577], [0.263, 6.837, 4.348]], "Si": [[0.033, 8.215, 5.209], [9.311, 1.745, 6.14], [4.561, 8.191, 1.588], [5.429, 10.141, 3.905], [8.07, 3.454, 0.876], [7.145, 7.508, 7.96], [6.664, 1.73, 9.736], [9.389, 9.152, 2.076], [8.109, 3.633, 3.775], [1.668, 8.896, 0.991], [4.447, 6.102, 7.906], [1.717, 1.0, 10.081], [10.197, 7.404, 8.083], [2.023, 3.113, 3.601], [1.83, 6.334, 9.745], [1.316, 0.456, 5.163], [10.488, 5.426, 3.616], [9.448, 2.088, 9.255], [3.387, 0.402, 7.535], [4.932, 8.642, 6.469], [5.168, 3.049, 7.384], [2.806, 3.711, 0.661], [8.664, 8.599, 10.095], [8.451, 9.958, 4.678]]}}, "structure_relaxed_by_dft": {"cubic_cell_side_angstrom": 10.692, "positions_angstrom": {"Al": [[8.79, 6.371, 1.466], [5.639, 5.01, 1.832], [5.118, 2.726, 4.316], [5.51, 9.549, 9.532]], "O": [[5.207, 9.356, 2.521], [6.79, 2.578, 0.433], [9.145, 8.595, 5.196], [2.945, 8.422, 1.868], [2.025, 4.972, 10.633], [0.172, 1.333, 5.915], [0.19, 1.452, 9.675], [5.964, 6.479, 8.468], [8.919, 5.032, 4.054], [8.543, 0.349, 5.89], [7.455, 5.006, 1.199], [6.415, 3.849, 3.435], [4.112, 1.821, 7.562], [1.764, 10.456, 0.449], [9.175, 10.297, 3.229], [5.666, 0.511, 9.819], [10.274, 5.616, 2.013], [5.17, 1.021, 3.884], [4.333, 4.113, 1.064], [4.571, 9.338, 5.105], [7.208, 8.718, 9.194], [3.508, 3.393, 4.133], [1.973, 3.279, 1.989], [3.216, 6.441, 8.913], [0.286, 8.877, 1.845], [0.321, 7.819, 6.773], [4.213, 7.181, 6.694], [6.507, 8.359, 6.768], [6.266, 2.803, 8.56], [8.627, 6.909, 7.747], [0.46, 6.283, 8.828], [5.752, 2.985, 5.914], [9.884, 8.733, 9.004], [1.614, 7.751, 10.523], [1.681, 1.507, 3.947], [6.918, 9.766, 4.367], [2.601, 2.336, 10.442], [0.845, 4.217, 4.053], [4.451, 4.518, 7.607], [2.391, 0.296, 8.774], [2.583, 0.242, 6.156], [5.137, 6.691, 1.943], [4.494, 9.735, 7.751], [0.849, 9.598, 4.824], [8.634, 3.004, 2.33], [9.146, 3.349, 10.314], [8.609, 7.802, 2.448], [8.17, 1.128, 9.451], [8.777, 9.66, 0.606], [4.842, 8.554, 0.032], [8.583, 2.706, 5.001], [9.352, 2.423, 7.627], [8.694, 7.067, 10.57], [0.252, 6.843, 4.341]], "Si": [[0.024, 8.204, 5.219], [9.316, 1.759, 6.122], [4.556, 8.185, 1.595], [5.43, 10.135, 3.912], [8.081, 3.457, 0.867], [7.141, 7.49, 7.984], [6.673, 1.739, 9.723], [9.387, 9.157, 2.074], [8.108, 3.645, 3.759], [1.665, 8.899, 0.989], [4.435, 6.097, 7.925], [1.723, 1.005, 10.078], [10.201, 7.393, 8.099], [2.012, 3.108, 3.592], [1.823, 6.332, 9.764], [1.31, 0.467, 5.153], [10.492, 5.426, 3.606], [9.461, 2.102, 9.241], [3.377, 0.412, 7.534], [4.921, 8.624, 6.479], [5.168, 3.053, 7.382], [2.796, 3.707, 0.675], [8.692, 8.589, 10.103], [8.452, 9.958, 4.673]]}}, "run_times": ["a learned potential's quench at 7 K/ps in LAMMPS, 4 melts to a run, 4 runs (398 to 400 atoms): 3,912 to 3,989 s each on 4 vCPUs (AMD EPYC).", "a learned potential's quench of 6 small cells in LAMMPS (80 atoms): 227 s on 4 vCPUs (AMD EPYC).", "r²SCAN relaxation, 6 runs (80 to 82 atoms): 12 to 75 s each on 16 vCPUs (AMD EPYC).", "r²SCAN single point, 6 runs (80 to 82 atoms): 7 to 20 s each on 16 vCPUs (AMD EPYC, Intel Xeon).", "HSE06 single point, 6 runs (80 to 82 atoms): 15 to 40 s each on 16 vCPUs (AMD EPYC, Intel Xeon)."]}